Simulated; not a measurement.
{"material": "P4₁32 Nb₃Al₂C(110) on P-4m2 AlInP₂(100) [zincblende (110)]", "family": "metals on semiconductors and insulators", "design": {"substrate": "AlInP2", "film": "Nb3Al2C", "fit": 1}, "method": "One abrupt interface between two stoichiometric slabs in vacuum, at 0 K, with the film strained to the substrate. Indices are on the axes of each space group's standard setting. Each crystal was relaxed beforehand in r²SCAN+rVV10 in VASP. The learned potential PET-MAD ranked its faces and endings, and with D3 chose the arrangement, and but for magnetic metals and some other magnets set the film's thinning and inner displacements and each slab's far face, which DFT holds as they are. r²SCAN+rVV10 in our DFT code (PAW, 480 eV, dipole correction) relaxed up to 6 Å on each side of the interface, and the same atoms of each slab alone, for up to three pairs of endings. The values are those of the pair with the highest work of separation less the cost of its two cuts, which is the potential's less what the bare slabs gain in DFT. Band edges are those of the unstrained bulk crystals in HSE06, plus any spin–orbit shift from r²SCAN in VASP, lined up by the atoms' potentials in each slab's middle, and followed to the interface along any field there.", "check_against_measurements": {"summary": "The barriers were compared with published measurements on 249 pairs, whatever face was measured and with a pair's two barriers related by its measured gap, and were 0.45 eV off for electrons and 0.53 for holes (root mean square), with the largest misses on wide gaps. Their differences between two substrates under one metal beat predicting none, though for electrons only narrowly without the gaps of over 5 eV, but those between two metals on one substrate didn't: they were 0.44 eV off against 0.38, though 70% of those measured at 0.2 eV or more had the right sign. The works were compared with those of 62 pairs, mostly from liquid drops on ceramics or glass and then raised by 28% (the median by which the solid metals' calculated surface energies exceed their liquids' measured surface tensions), and were 0.76 J/m² too high on average, most of all on nitrides, SiC and diamond, and their differences were worse than predicting none (1.04 against 0.54 J/m²). The dipole is unchecked. Where two metals' barriers were calculated to differ by 0.65 eV or more, the measured difference was typically a third of that, so a ranking of metals is the calculation's, and may not hold in real contacts. The 25 electron barriers that were calculated at 0.6 eV or less, with 1.5 eV or more for holes, were 0.5 eV too low on average. About a fifth of the library was added after this comparison: most of its magnets, ordered alloys and semimetals, every crystal of over 24 atoms, and those with Pr, Nd or a noble gas. Eleven electron barriers with those metals, seven of them Cr's, were then 0.77 eV off, or 0.43 without Cr on BN, which was 2.2 eV too low. Three more were stopped unfinished.", "properties": {"electron barrier": {"bar": "missed, with an error in a change of substrate of 0.63 eV, against a bar of 0.40 and 1.31 for predicting no change", "least_change_taken_as_resolved": "0.65 eV"}, "hole barrier": {"bar": "missed, with an error in a change of substrate of 0.80 eV, against a bar of 0.40 and 1.71 for predicting no change", "least_change_taken_as_resolved": "0.8 eV"}}, "failed": {"a barrier's change between two metals on one substrate": "an error of 0.44 eV, against a bar of 0.40 and 0.38 for predicting no change", "work of separation": "an error in a change of 1.04 J/m², against a bar of 0.45 and 0.54 for predicting no change"}}, "known_limit": "Against measurements of liquid metals on crystals with a gap, this method's works of separation did worse than predicting no change. They are those of ideal, clean faces, and can be many times the measured ones, above all on diamond, SiC and nitrides.", "warnings": ["Under this face, AlInP₂'s ordered cell has planes with unlike shares of In and Al, where a random alloy's are alike. So its bare levels and the values belong to this ordering and ending, and needn't be the alloy's.", "AlInP₂ is a small ordered cell, which stands for a crystal whose mixed atoms are usually disordered. Its gap and band edges may differ from a random one's by a few tenths of an eV.", "Nothing tests how far the two crystals would react in time, or whether this interface could be grown. Other faces, endings or oxygen contents can give very different values."], "caution": "Some of these results are doubtful; see the notes after them.", "substrate": {"formula": "AlInP2", "space_group": "P-4m2", "lattice_lengths_A": [4.0, 4.0, 5.688], "face": "(100)", "cells_in_the_ending": 1, "outer_planes_before_relaxing": "InP, AlP at 2.0 Å", "on_the_relaxed_bare_face": "each element's outermost atom lies at a depth of 0.0 Å for P, 0.6 Å for In and 2.1 Å for Al", "hse06_gap_eV": 2.19, "r2scan_rvv10_gap_without_spin_orbit_coupling_eV": 1.84, "spin_orbit_coupling_included": true, "bare_ionisation_energy_eV": 5.78, "bare_electron_affinity_eV": 3.59}, "film": {"formula": "Nb3Al2C", "space_group": "P4_132", "lattice_lengths_A": [7.081, 7.081, 7.081], "face": "(110)", "cells_in_the_ending": 1, "outer_planes_before_relaxing": "Nb₂Al₂, Al₂C at 0.8 Å, Nb₂ at 1.3 Å, Nb at 1.7 Å", "on_the_relaxed_bare_face": "each element's outermost atom lies at a depth of 0.0 Å for Al, 0.0 Å for Nb and 1.0 Å for C", "note": "The lattice lengths are the unstrained crystal's, and the bare levels the strained film's.", "bare_work_function_eV": 4.12}, "fit": "1 cell of Nb₃Al₂C(110) on 3 of AlInP₂(100), with [001] along [011], in 68.2 Å² and 132 atoms; the film is strained by −1.6% and −2.2% in the plane and +1.2% along its normal", "values": {"electron_barrier_eV": 0.91, "hole_barrier_eV": 1.28, "work_of_separation_J_per_m2": 1.97, "shortest_distance_across_A": 2.39, "interface_dipole_eV": -0.38}, "standard_errors": {"electron_barrier_eV": 0.02, "hole_barrier_eV": 0.02, "interface_dipole_eV": 0.01, "shortest_distance_across_A": 0.21}, "definitions": {"electron_barrier_eV": "The substrate's conduction edge less the Fermi level.", "hole_barrier_eV": "The Fermi level less the substrate's valence edge.", "work_of_separation_J_per_m2": "The energy to part the interface into two relaxed slabs, with the film still strained.", "shortest_distance_across_A": "The shortest distance between an atom of the substrate and one of the film.", "interface_dipole_eV": "How far joining raises the film's levels against the substrate's, from where a common vacuum level puts them.", "standard_errors": "Rough allowances for tied endings, a field in a slab, charge in r²SCAN's bands or a semimetal's gap on the k-mesh. They aren't statistical, and leave out the method's own error."}, "search": ["the learned potential PET-MAD, with D3's dispersion, relaxed 48 placings of 6 pairs of endings, and has a work of separation of 2.15 J/m² for this one", "AlInP₂ ends, before relaxing and in one cell of its face, in InP, AlP at 2.0 Å", "Nb₃Al₂C ends, before relaxing and in one cell of its face, in Nb₂Al₂, Al₂C at 0.8 Å, Nb₂ at 1.3 Å, Nb at 1.7 Å", "AlInP₂'s indices are on its ordered cell's axes, and its (100) is the (110) face of its parent zincblende", "Nb₃Al₂C is chiral, and the search may have laid it in either hand"], "other_endings": ["in the same DFT with AlInP₂ ending in AlP, InP at 2.0 Å and Nb₃Al₂C ending in Al₂C, Nb₂ at 0.4 Å, Nb at 0.8 Å, Nb₂C₂ at 1.3 Å, which ranks 0.07 J/m² behind: electron barrier 0.87 eV, hole barrier 1.32 eV, dipole −0.35 eV and work of separation 1.98 J/m², with a bare ionisation energy of 5.94 eV for AlInP₂, a bare work function of 4.28 eV for Nb₃Al₂C and C–Al nearest across (its joined cell's furthest atom, of Al, moved 1.28 Å; less sure, for a rearranged joined cell)", "in the same DFT with AlInP₂ ending in AlP, InP at 2.0 Å, which ranks 0.09 J/m² behind: electron barrier 1.09 eV, hole barrier 1.09 eV, dipole −0.73 eV and work of separation 1.88 J/m², with a bare ionisation energy of 5.94 eV for AlInP₂ and C–Al nearest across (its joined cell's furthest atom, of Al, moved 1.58 Å; less sure, for a rearranged joined cell and the start of a reaction or of mixing)", "another pair of endings ties with the first, in this ranking or in the potential's alone, so its values could have come first"], "bonding": "shortest distance across 2.39 Å (Al–P, the film's atom first); contacts within 1.17 times their covalent radii and 0.7 Å of both atoms' shortest: Al–P 1.5 per nm² at 2.39 Å, Nb–P 8.8 per nm² at 2.48–2.94 Å, Al–In 2.9 per nm² at 2.68–3.04 Å, Nb–In 7.3 per nm² at 2.84–3.05 Å", "structure": {"cell_A": [[4.0, 5.688, 0.0], [-7.999, 5.688, 0.0], [0.0, 0.0, 48.0]], "symbols": "Al P In P Al P In P Al P In P Al P In P Al P In P Al P In P Al P In P Al P In P Al P In P Al P In P Al P In P Al P In P Al P In P Al P In P Al P In P Nb Nb Al Al Al Al C Nb Nb Nb Nb Nb C C Nb Nb Nb Al Al C Al Al Nb Nb Nb Nb Al Al Al Al C Nb Nb Nb Nb Nb C C Nb Nb Nb Al Al C Al Al Nb Nb Nb Nb Al Al Al Al C Nb Nb Nb Nb Nb C C Nb Nb Nb Al Al C Al Al Nb Nb", "substrate_atoms": 60, "positions_from_the_learned_potential_A": [[-2.0, 8.16, 7.67], [-4.0, 7.14, 7.0], [-4.0, 5.71, 9.12], [-2.0, 9.85, 9.29], [-2.0, 8.52, 11.27], [-4.0, 7.21, 11.21], [-4.0, 5.69, 13.24], [-2.0, 9.83, 13.24], [-2.0, 8.53, 15.24], [-4.0, 7.24, 15.24], [-4.0, 5.69, 17.24], [-2.0, 9.83, 17.24], [-2.0, 8.53, 19.24], [-4.0, 7.24, 19.24], [-4.0, 5.7, 21.2], [-2.0, 9.86, 21.24], [-1.93, 8.55, 23.23], [-4.05, 7.44, 23.1], [-3.87, 5.75, 24.84], [-1.82, 9.51, 25.42], [-6.0, 8.16, 7.67], [-0.0, 1.45, 7.0], [0.0, 0.02, 9.12], [2.0, 4.16, 9.29], [-6.0, 8.52, 11.27], [0.0, 1.53, 11.21], [0.0, 0.0, 13.24], [2.0, 4.14, 13.24], [-6.0, 8.53, 15.24], [0.0, 1.55, 15.24], [0.0, 0.0, 17.24], [2.0, 4.14, 17.24], [-6.0, 8.53, 19.24], [0.0, 1.55, 19.24], [-0.01, 0.02, 21.3], [1.99, 4.12, 21.28], [1.85, 2.88, 23.34], [-0.01, 1.4, 23.44], [-3.88, 11.21, 25.69], [1.65, 4.11, 25.42], [-2.0, 2.47, 7.67], [-0.0, 7.14, 7.0], [0.0, 5.71, 9.12], [-2.0, 4.16, 9.29], [-2.0, 2.83, 11.27], [0.0, 7.21, 11.21], [0.0, 5.69, 13.24], [-2.0, 4.14, 13.24], [-2.0, 2.84, 15.24], [0.0, 7.24, 15.24], [0.0, 5.69, 17.24], [-2.0, 4.14, 17.24], [-2.0, 2.84, 19.24], [0.0, 7.24, 19.24], [0.01, 5.66, 21.22], [-1.99, 4.16, 21.15], [-1.93, 2.77, 23.05], [0.04, 7.26, 23.17], [0.1, 6.89, 25.65], [-1.86, 4.23, 24.82], [0.0, 8.33, 41.0], [0.22, 5.54, 41.0], [-2.59, 9.42, 40.98], [2.81, 4.45, 40.99], [-2.24, 6.84, 40.44], [-1.54, 1.34, 40.44], [-5.89, 6.94, 39.92], [-4.54, 5.29, 39.76], [0.76, 2.9, 39.77], [-1.89, 4.09, 39.49], [-4.42, 8.2, 39.13], [-7.37, 5.67, 39.13], [-3.89, 3.34, 39.03], [0.11, 4.85, 39.04], [0.11, 6.94, 38.5], [2.1, 4.82, 38.12], [-1.88, 9.06, 38.12], [-1.12, 1.85, 37.81], [-2.66, 6.34, 37.81], [-3.89, 9.78, 37.71], [1.32, 2.27, 37.04], [-5.1, 5.92, 37.04], [-0.52, 4.55, 36.93], [-3.26, 3.64, 36.93], [-3.88, 11.24, 36.1], [-3.9, 8.33, 36.09], [1.33, 6.54, 35.96], [-1.11, 7.34, 35.95], [1.77, 4.09, 35.24], [-5.55, 4.1, 35.23], [-1.89, 4.1, 35.26], [-0.53, 2.45, 34.85], [-3.26, 5.75, 34.85], [-5.89, 6.94, 34.44], [-0.53, 5.27, 33.98], [-3.24, 2.92, 33.98], [0.11, 0.54, 33.98], [-3.89, 7.65, 33.98], [-3.89, 9.79, 33.51], [-1.89, 7.68, 33.1], [2.11, 6.2, 33.11], [-5.11, 4.72, 32.72], [1.34, 3.47, 32.72], [0.11, 6.94, 32.69], [-2.67, 5.12, 32.02], [-1.11, 3.07, 32.01], [-4.52, 7.43, 31.87], [-7.26, 6.45, 31.86], [0.11, 8.39, 31.05], [0.12, 5.49, 31.04], [-2.67, 9.39, 30.9], [2.88, 4.51, 30.89], [-2.23, 6.93, 30.2], [-1.54, 1.28, 30.16], [-5.9, 6.94, 30.25], [-4.53, 5.27, 29.81], [0.75, 2.93, 29.74], [-1.89, 4.11, 29.43], [-4.55, 8.07, 28.93], [-7.25, 5.84, 28.9], [-3.9, 3.37, 28.94], [0.13, 4.83, 28.92], [0.1, 6.94, 28.46], [2.17, 4.88, 27.98], [-1.93, 9.02, 28.03], [-1.21, 1.9, 27.63], [-2.59, 6.35, 27.7], [-3.9, 9.76, 27.9], [1.41, 2.32, 26.98], [-5.12, 5.93, 27.2], [-0.49, 4.38, 26.89], [-3.33, 3.82, 26.89]], "relaxed_positions_A": [[-2.0, 8.16, 7.67], [-4.0, 7.14, 7.0], [-4.0, 5.71, 9.12], [-2.0, 9.85, 9.29], [-2.0, 8.52, 11.27], [-4.0, 7.21, 11.21], [-4.0, 5.69, 13.24], [-2.0, 9.83, 13.24], [-2.0, 8.53, 15.24], [-4.0, 7.24, 15.24], [-4.0, 5.69, 17.24], [-2.0, 9.83, 17.24], [-2.0, 8.53, 19.24], [-4.0, 7.24, 19.24], [-4.02, 5.69, 21.21], [-2.01, 9.84, 21.24], [-1.94, 8.54, 23.24], [-4.06, 7.41, 23.11], [-3.95, 5.69, 24.81], [-1.83, 9.54, 25.41], [-6.0, 8.16, 7.67], [-0.0, 1.45, 7.0], [0.0, 0.02, 9.12], [2.0, 4.16, 9.29], [-6.0, 8.52, 11.27], [0.0, 1.53, 11.21], [0.0, 0.0, 13.24], [2.0, 4.14, 13.24], [-6.0, 8.53, 15.24], [0.0, 1.55, 15.24], [0.0, 0.0, 17.24], [2.0, 4.14, 17.24], [-6.0, 8.53, 19.24], [0.0, 1.55, 19.24], [-0.02, 0.02, 21.3], [1.98, 4.11, 21.28], [1.85, 2.88, 23.34], [-0.02, 1.39, 23.44], [-3.89, 11.24, 25.72], [1.61, 4.09, 25.46], [-2.0, 2.47, 7.67], [-0.0, 7.14, 7.0], [0.0, 5.71, 9.12], [-2.0, 4.16, 9.29], [-2.0, 2.83, 11.27], [0.0, 7.21, 11.21], [0.0, 5.69, 13.24], [-2.0, 4.14, 13.24], [-2.0, 2.84, 15.24], [0.0, 7.24, 15.24], [0.0, 5.69, 17.24], [-2.0, 4.14, 17.24], [-2.0, 2.84, 19.24], [0.0, 7.24, 19.24], [0.01, 5.67, 21.24], [-1.99, 4.17, 21.16], [-1.91, 2.81, 23.09], [0.06, 7.28, 23.19], [0.11, 6.92, 25.68], [-1.84, 4.32, 24.84], [0.02, 8.33, 41.06], [0.24, 5.54, 41.06], [-2.57, 9.42, 41.04], [2.82, 4.45, 41.05], [-2.23, 6.84, 40.5], [-1.52, 1.34, 40.5], [-5.88, 6.94, 39.98], [-4.53, 5.29, 39.82], [0.77, 2.9, 39.83], [-1.88, 4.09, 39.55], [-4.4, 8.2, 39.19], [-7.35, 5.67, 39.19], [-3.88, 3.34, 39.09], [0.12, 4.84, 39.1], [0.12, 6.94, 38.56], [2.11, 4.82, 38.18], [-1.87, 9.06, 38.18], [-1.1, 1.85, 37.87], [-2.65, 6.34, 37.87], [-3.88, 9.78, 37.77], [1.34, 2.27, 37.1], [-5.09, 5.92, 37.1], [-0.51, 4.55, 36.99], [-3.24, 3.64, 36.99], [-3.87, 11.24, 36.16], [-3.88, 8.33, 36.15], [1.35, 6.54, 36.02], [-1.1, 7.34, 36.01], [1.78, 4.09, 35.3], [-5.53, 4.1, 35.29], [-1.88, 4.1, 35.32], [-0.51, 2.44, 34.91], [-3.24, 5.75, 34.91], [-5.87, 6.94, 34.5], [-0.52, 5.27, 34.04], [-3.23, 2.92, 34.04], [0.12, 0.54, 34.04], [-3.87, 7.65, 34.04], [-3.88, 9.78, 33.57], [-1.88, 7.68, 33.16], [2.12, 6.2, 33.17], [-5.1, 4.72, 32.78], [1.35, 3.47, 32.78], [0.12, 6.94, 32.75], [-2.65, 5.12, 32.06], [-1.09, 3.06, 32.04], [-4.52, 7.43, 31.92], [-7.23, 6.45, 31.91], [0.11, 8.38, 31.08], [0.15, 5.49, 31.08], [-2.65, 9.39, 30.95], [2.89, 4.5, 30.94], [-2.22, 6.93, 30.24], [-1.53, 1.27, 30.2], [-5.88, 6.95, 30.28], [-4.5, 5.28, 29.84], [0.75, 2.94, 29.75], [-1.88, 4.12, 29.47], [-4.52, 8.1, 28.98], [-7.22, 5.84, 28.95], [-3.89, 3.38, 28.96], [0.18, 4.84, 28.94], [0.1, 6.93, 28.51], [2.2, 4.85, 27.99], [-1.91, 9.07, 28.08], [-1.24, 1.9, 27.67], [-2.55, 6.37, 27.73], [-3.87, 9.77, 27.88], [1.36, 2.3, 27.03], [-5.07, 5.97, 27.22], [-0.5, 4.38, 26.93], [-3.31, 3.84, 26.93]], "largest_force_eV_per_A": 0.059}, "notes_on_the_results": {"warnings": ["The joined cell has rearranged, moving an atom of In in AlInP₂ by 1.3 Å, and another search could end elsewhere."]}, "run_times": ["structure search with the learned potential PET-MAD and D3 (132 atoms): 362 s on 16 vCPUs (AMD EPYC).", "r²SCAN+rVV10 potentials and edges of a bulk crystal in our DFT code (4 atoms): 5 s on 16 vCPUs (AMD EPYC).", "HSE06 band edges of a bulk crystal in our DFT code (4 atoms): 7 s on 16 vCPUs (AMD EPYC).", "r²SCAN+rVV10 relaxation of a slab in our DFT code, 7 runs (60 to 132 atoms): 54 to 213 s each on 16 vCPUs (AMD EPYC, Intel Xeon).", "r²SCAN+rVV10 single point of a slab in our DFT code, 7 runs (60 to 132 atoms): 48 to 588 s each on 16 vCPUs (AMD EPYC, Intel Xeon)."]}